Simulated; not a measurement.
{"series": "Two layers of H-MoTe₂, parallel", "what_changes": "the vertical field", "about": "These values are gathered from the members' own records, and the series may have further members that aren't given here. A pair of members is compared in the methods that have both. The methods disagree on it if two put it in opposite orders, each by more than any stated margin, and it's otherwise too close to tell if one is within that margin. Signs are counted likewise. A percentage is null where the mean size is within the margin. Agreement between methods doesn't show that they're right.", "quantities": [{"quantity": "the gap in the first hollow (AbA BcB), in eV", "methods_and_checks": ["Plane-wave PAW DFT in VASP, for free-standing layers with static nuclei, each in its method's own structure. Any values in HSE06 or the RPA are instead single points on the r²SCAN+rVV10 structures. Each layer's type of structure is assumed, and it may never have been made in that form. A stacking's letters are its planes' sites from the bottom, with capitals for the anions and a space between layers. A step is the electrostatic potential in the vacuum above less that below. The response to a field wasn't checked against measurements. The atoms are held."], "members": [{"member": "−2 V/nm", "r²SCAN+rVV10": 1.064, "LDA": 0.973, "HSE06": 1.384}, {"member": "−1 V/nm", "r²SCAN+rVV10": 1.149, "LDA": 0.973}, {"member": "−0.4 V/nm", "r²SCAN+rVV10": 1.168, "LDA": 0.97}, {"member": "0 V/nm", "r²SCAN+rVV10": 1.134, "LDA": 0.966, "HSE06": 1.467}, {"member": "+0.4 V/nm", "r²SCAN+rVV10": 1.1, "LDA": 0.963}, {"member": "+1 V/nm", "r²SCAN+rVV10": 1.048, "LDA": 0.955}, {"member": "+2 V/nm", "r²SCAN+rVV10": 0.963, "LDA": 0.934, "HSE06": 1.284}], "agreement": {"margin": 0.003, "all methods": {"on_each_member's_sign": {"agree": 7, "disagree": 0}, "on_each_pair's_order": {"agree": 15, "too_close_to_tell": 4}}, "LDA against r²SCAN+rVV10": {"on_each_member's_sign": {"agree": 7, "disagree": 0}, "on_each_pair's_order": {"agree": 15, "too_close_to_tell": 4}, "mean_difference": -0.127, "mean_absolute_difference_as_percent_of_the_mean_size": 11.7, "mean_absolute_difference_in_changes_between_members_as_percent_of_their_mean_size": 84.8}, "HSE06 against r²SCAN+rVV10": {"on_each_member's_sign": {"agree": 3, "disagree": 0}, "on_each_pair's_order": {"agree": 3, "disagree": 0}, "mean_difference": 0.325, "mean_absolute_difference_as_percent_of_the_mean_size": 30.8, "mean_absolute_difference_in_changes_between_members_as_percent_of_their_mean_size": 7.6}}}, {"quantity": "the energy of the bridge over the first hollow (AbA BcB), in meV per cell"}]}